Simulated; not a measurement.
{"title": "Diffusion of Ir through MoP, as an interstitial", "series": ["Guests in MoP, between the sites", "Ir in conducting borides, oxides and phosphides, between the sites"], "method": "Plane-wave PAW DFT in our DFT code, in a neutral periodic cell of the ideal crystal, of fixed size, at 0 K, with no zero-point energy or spin–orbit coupling. The learned potential PET-OMat-S 1.0 proposed starting structures, and gives none of the values. r²SCAN relaxed them with quicker settings: a 2×2×2 k-mesh, a smearing of 0.2 eV, coarser grids, larger cores for a host's late metals, and plane waves that fade out around 390 eV. r²SCAN's energies are single points at those structures, on a 5×5×5 mesh (interpolated from a coarser one) with that cutoff at 570 eV and a search for lower electronic and magnetic states, and are extrapolated from a smearing of 0.1 eV to none. PBEsol, RPBE and optB86b-vdW gave single points on the coarse mesh, with spin only where r²SCAN has moments and with those structures stretched to each one's own lattice, and take r²SCAN's correction for the mesh.", "search": "The potential found 8 forms and tried 46 paths between them. r²SCAN then made 17 relaxations, screened the saddles that could matter by single points, and made 10 climbing-image elastic bands, from bent starts. No saddle's vibrations were calculated. The search lets the guest push out a host atom that stays near, but adds no other defect to the ideal crystal. This is diffusion through the perfect lattice, while in a real film grain boundaries are often much faster.", "definitions": "The migration barrier is the highest saddle of the lowest path found on which the guest can travel without end, over the defect's lowest form. The highest saddle over the guest's own element is the solution energy plus the barrier. The guest comes from face-centred cubic Ir. A relaxation volume is by how much the defect would swell the crystal at a fixed shape (which the bulk modulus also assumes), and directions are on the conventional cell's three axes.", "known_errors": "Interstitials' barriers in compounds haven't been checked against measurements. In tests, a final mesh 1.6 times as dense moved 9 barriers by 0.01 eV on average (0.4% of their size, and 0.03 eV at most), and 21 vacancies' formation energies by 0.03 eV on average (1.4% of their size, and 0.13 eV at most). Cells of twice the size moved 14 barriers by 0.09 eV on average (3.0% of their size, and 0.39 eV at most), and 12 vacancies' formation energies by 0.07 eV on average (2.3% of their size, and 0.29 eV at most). VASP in our DFT code's place moved 7 barriers by 0.01 eV on average (0.3% of their size, and 0.02 eV at most), and 4 vacancies' formation energies by 0.01 eV on average (0.3% of their size, and 0.02 eV at most). The search can miss a lower path or form. Of 53 routes that a test searched again, twice as hard and with other potentials, 4 ended with a saddle or a resting form over 0.1 eV lower, and 2 with one that much higher, by up to 23% of the barrier. ", "host": {"name": "MoP", "structure": "WC type", "space_group": "P-6m2 (187)", "r²SCAN lattice constants, Å": [3.236, 3.236, 3.181], "r²SCAN bulk modulus, GPa": 233, "supercell": "128 sites, at least 12.73 Å from their images", "formation energy, eV per atom": {"r²SCAN": -0.71, "PBEsol": -0.76, "RPBE": -0.63, "optB86b-vdW": -0.69}, "r²SCAN mean Bader charges, e": {"Mo": 0.81, "P": -0.81}, "r²SCAN chemical potentials, in eV from the pure elements'": {"Mo-rich": {"Mo": 0.0, "P": -1.41}, "P-rich": {"Mo": -1.41, "P": 0.0}}}, "values": {"migration barrier, eV": {"r²SCAN": 2.03, "PBEsol": 1.94, "RPBE": 1.85, "optB86b-vdW": 1.88}, "solution energy, eV": {"r²SCAN": 5.53, "PBEsol": 5.66, "RPBE": 5.28, "optB86b-vdW": 5.51}, "highest saddle over the guest's own element, eV": {"r²SCAN": 7.55, "PBEsol": 7.59, "RPBE": 7.13, "optB86b-vdW": 7.39}, "directions": "That barrier is for travel in all three dimensions.", "agreement": "r²SCAN, PBEsol, RPBE and optB86b-vdW put the migration barrier from 1.85 to 2.03 eV, a spread of 9% of r²SCAN's value."}, "rates": {"about": "Each is log₁₀ of a rate in s⁻¹, as ν exp(−E/kT) with that functional's energy. ν is 4.4 THz, the frequency in a sine-shaped well of the limiting hop's r²SCAN height, length and mass. That leaves out the entropy and the number of equivalent hops, which can add two or more decades, and an error of 0.1 eV is 0.75 decades at 400 °C.", "one interstitial's passages over the highest saddle": {"100 °C": {"r²SCAN": -14.7, "PBEsol": -13.5, "RPBE": -12.4, "optB86b-vdW": -12.8}, "400 °C": {"r²SCAN": -2.5, "PBEsol": -1.8, "RPBE": -1.2, "optB86b-vdW": -1.5}, "800 °C": {"r²SCAN": 3.1, "PBEsol": 3.6, "RPBE": 4.0, "optB86b-vdW": 3.8}}}, "the lowest form, in r²SCAN": {"form": "The guest lies off the sites, 1.87 Å from the nearest.", "guest's nearest atoms' distances, Å": {"P": [2.14, 2.14, 2.14], "Mo": [2.63, 2.63, 2.63, 2.63, 2.63, 2.63]}, "guest's Bader charge, e": -1.19, "guest's Bader volume, Å³": 15.9, "guest's moment, μB": 0.0, "relaxation volume, Å³": 23.2, "atoms around the guest (x y z from it, Å)": "P 1.85 1.08 0.00; P -0.01 -2.14 0.00; P -1.85 1.07 0.00; Mo 1.77 -1.02 -1.65; Mo 1.77 -1.02 1.65; Mo -1.78 -1.02 -1.65; Mo 0.00 2.05 -1.65; Mo -1.78 -1.02 1.65; Mo 0.00 2.05 1.65"}, "the highest saddle, in r²SCAN": {"on a hop in which": "the guest moves 1.59 Å", "guest's nearest atoms' distances, Å": {"Mo": [2.35, 2.35, 2.35], "P": [2.36, 2.36, 2.37, 2.61, 2.62, 2.62]}, "guest's Bader charge, e": -0.52, "guest's Bader volume, Å³": 14.1, "guest's moment, μB": 0.0, "relaxation volume, Å³": 24.2, "atoms around the guest (x y z from it, Å)": "Mo 0.01 2.32 -0.38; Mo -2.00 -1.17 -0.38; Mo 2.01 -1.16 -0.37; P -1.69 0.98 1.32; P 1.70 0.98 1.32; P 0.01 -1.96 1.32; P -1.59 0.92 -1.86; P 0.01 -1.85 -1.86; P 1.61 0.92 -1.86; Mo 0.01 1.92 2.86; Mo -1.66 -0.97 2.86; Mo 1.68 -0.97 2.86"}, "path": {"about": "Energies here are r²SCAN's with the quicker settings, over form A, which is the lowest with the final ones. These hops can be repeated without end, and each round advances the guest by 3.18 Å along [0 0 1] on average.", "forms": {"A": {"energy, eV": 0.0, "form": "The guest lies off the sites, 1.87 Å from the nearest."}, "B": {"energy, eV": 1.92, "form": "The guest lies off the sites, 1.87 Å from the nearest."}}, "hops": [{"from": "A", "to": "B", "in which": "the guest moves 1.59 Å", "top, eV": 1.98}, {"from": "B", "to": "A", "in which": "the guest moves 1.59 Å", "top, eV": 1.98}]}, "run_times": ["r²SCAN relaxation of the perfect supercell, in our DFT code (128 atoms): 72 s on 16 vCPUs (AMD EPYC).", "r²SCAN single points at the full cutoff, on the fine mesh with a search for lower electronic states, and on the coarse mesh, in our DFT code, 4 runs (128 to 129 atoms): 41 to 45 s each on one H100.", "single points in PBEsol, RPBE, optB86b-vdW, in our DFT code, 2 runs (128 to 129 atoms): 12 to 27 s each on one H100.", "relaxations of a reference crystal or molecule in each functional, in our DFT code, 8 runs (1 to 8 atoms): 8 to 364 s each on 8 vCPUs (AMD EPYC, AMD EPYC 9755, Intel Xeon, Intel Xeon Platinum 8488C).", "a search for forms and paths with the learned potential PET-OMat-S 1.0, which only proposes structures (129 atoms): 751 s on 8 vCPUs (AMD EPYC).", "a stretch of the search for the lowest path, which is many r²SCAN relaxations and elastic bands, in our DFT code (129 atoms): 542 s on one H100."]}